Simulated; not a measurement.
{"series": "Wet etching of Ge(SiH₃)(OH)₂–SiH₃ by water", "what_changes": "the number of explicit waters", "about": "These values are gathered from the members' own records, and the series may have further members that aren't given here. A pair of members is compared in the methods that have both. The methods disagree on it if two put it in opposite orders, each by more than any stated margin, and it's otherwise too close to tell if one is within that margin. Signs are counted likewise. A percentage is null where the mean size is within the margin. Agreement between methods doesn't show that they're right.", "quantities": [{"quantity": "the free-energy barrier at 25 °C, in kJ/mol, as the largest rise from the separate reactants, their complex or an intermediate", "methods_and_checks": ["Each cluster is a free molecule, whose name gives the bond that breaks after a dash, or as atoms 1 and 2 of its SMILES, and one step's rate isn't a film's etch rate. The functionals' values are def2-TZVPD single points by PySCF 2.15.1, in SMD water unless another continuum is named, on B3LYP-D4's structures, which a learned potential proposed, and with B3LYP-D4's vibrations. Any CCSD(T) is Psi4 1.11's DLPNO, with MP2's correction to the basis limit and ωB97M-V's solvation. The separate reactants are the cluster alone, and the etchant with its waters, each at 1 mol/L but for water, which is pure. Every method's barrier is along the path whose top is the lowest found by ωB97M-V, though it may start from a minimum beside that path, and every method's highest free energy is on that same path, which needn't be the lowest by the other methods. These calculations missed their check against measurements. ωB97M-V's barriers are 13 kJ/mol (17%) off on average for molecules in water, and order 49 of 53 clearly different pairs rightly, but its differences are about as far off as the measured ones are large. Against films' etch rates it's 27 kJ/mol (30%) off for Si, Ge and their compounds, and 44 (54%) too low for metals' oxides. It orders only 24 of 35 clear pairs of films rightly, and wrongly makes nitride faster than silica in dilute HF, and Ge slower than Si in H₂O₂."], "members": [{"member": "no further water molecules", "note": "Direct.", "ωB97M-V": 180.3, "PBE0-D3(BJ)": 176.7, "r²SCAN-D4": 173.6, "LC-ωPBE-D3(BJ)": 195.0, "CCSD(T)": 195.2, "ωB97M-V in C-PCM": 183.7}, {"member": "1 further water molecule", "note": "Direct.", "ωB97M-V": 166.2, "PBE0-D3(BJ)": 161.5, "r²SCAN-D4": 158.7, "LC-ωPBE-D3(BJ)": 178.0, "CCSD(T)": 181.6, "ωB97M-V in C-PCM": 167.6}, {"member": "2 further water molecules", "note": "Direct.", "ωB97M-V": 163.8, "PBE0-D3(BJ)": 158.4, "r²SCAN-D4": 156.2, "LC-ωPBE-D3(BJ)": 176.6, "ωB97M-V in C-PCM": 168.6}, {"member": "3 further water molecules", "note": "Associative.", "ωB97M-V": 159.4, "PBE0-D3(BJ)": 151.4, "r²SCAN-D4": 147.4, "LC-ωPBE-D3(BJ)": 170.8, "CCSD(T)": 174.9, "ωB97M-V in C-PCM": 165.3}, {"member": "4 further water molecules", "note": "Associative.", "ωB97M-V": 157.3, "PBE0-D3(BJ)": 144.8, "r²SCAN-D4": 140.2, "LC-ωPBE-D3(BJ)": 163.7, "ωB97M-V in C-PCM": 162.9}, {"member": "6 further water molecules", "note": "Direct. Its record lists a doubt.", "ωB97M-V": 151.5, "PBE0-D3(BJ)": 141.9, "r²SCAN-D4": 138.7, "LC-ωPBE-D3(BJ)": 160.8, "ωB97M-V in C-PCM": 157.2}], "agreement": {"margin": 4.0, "all methods": {"on_each_member's_sign": {"agree": 6, "disagree": 0}, "on_each_pair's_order": {"agree": 10, "disagree": 0, "too_close_to_tell": 5}}, "PBE0-D3(BJ) against ωB97M-V": {"on_each_member's_sign": {"agree": 6, "disagree": 0}, "on_each_pair's_order": {"agree": 12, "disagree": 0, "too_close_to_tell": 3}, "mean_difference": -7.3, "mean_absolute_difference_as_percent_of_the_mean_size": 4.5, "mean_absolute_difference_in_changes_between_members_as_percent_of_their_mean_size": 35.3}, "r²SCAN-D4 against ωB97M-V": {"on_each_member's_sign": {"agree": 6, "disagree": 0}, "on_each_pair's_order": {"agree": 12, "disagree": 0, "too_close_to_tell": 3}, "mean_difference": -10.6, "mean_absolute_difference_as_percent_of_the_mean_size": 6.5, "mean_absolute_difference_in_changes_between_members_as_percent_of_their_mean_size": 41.3}, "LC-ωPBE-D3(BJ) against ωB97M-V": {"on_each_member's_sign": {"agree": 6, "disagree": 0}, "on_each_pair's_order": {"agree": 12, "disagree": 0, "too_close_to_tell": 3}, "mean_difference": 11.1, "mean_absolute_difference_as_percent_of_the_mean_size": 6.8, "mean_absolute_difference_in_changes_between_members_as_percent_of_their_mean_size": 29.9}, "ωB97M-V in C-PCM against ωB97M-V": {"on_each_member's_sign": {"agree": 6, "disagree": 0}, "on_each_pair's_order": {"agree": 11, "disagree": 0, "too_close_to_tell": 4}, "mean_difference": 4.47, "mean_absolute_difference_as_percent_of_the_mean_size": 2.7, "mean_absolute_difference_in_changes_between_members_as_percent_of_their_mean_size": 17.2}, "CCSD(T) against ωB97M-V": {"on_each_member's_sign": {"agree": 3, "disagree": 0}, "on_each_pair's_order": {"agree": 3, "disagree": 0}, "mean_difference": 15.3, "mean_absolute_difference_as_percent_of_the_mean_size": 9.1, "mean_absolute_difference_in_changes_between_members_as_percent_of_their_mean_size": 2.9}}}, {"quantity": "the path's highest free energy above the separate reactants at 25 °C, in kJ/mol", "methods_and_checks": ["Each cluster is a free molecule, whose name gives the bond that breaks after a dash, or as atoms 1 and 2 of its SMILES, and one step's rate isn't a film's etch rate. The functionals' values are def2-TZVPD single points by PySCF 2.15.1, in SMD water unless another continuum is named, on B3LYP-D4's structures, which a learned potential proposed, and with B3LYP-D4's vibrations. Any CCSD(T) is Psi4 1.11's DLPNO, with MP2's correction to the basis limit and ωB97M-V's solvation. The separate reactants are the cluster alone, and the etchant with its waters, each at 1 mol/L but for water, which is pure. Every method's barrier is along the path whose top is the lowest found by ωB97M-V, though it may start from a minimum beside that path, and every method's highest free energy is on that same path, which needn't be the lowest by the other methods. These calculations missed their check against measurements. ωB97M-V's barriers are 13 kJ/mol (17%) off on average for molecules in water, and order 49 of 53 clearly different pairs rightly, but its differences are about as far off as the measured ones are large. Against films' etch rates it's 27 kJ/mol (30%) off for Si, Ge and their compounds, and 44 (54%) too low for metals' oxides. It orders only 24 of 35 clear pairs of films rightly, and wrongly makes nitride faster than silica in dilute HF, and Ge slower than Si in H₂O₂."], "members": [{"member": "no further water molecules", "ωB97M-V": 180.3, "PBE0-D3(BJ)": 176.7, "r²SCAN-D4": 173.6, "LC-ωPBE-D3(BJ)": 195.0, "CCSD(T)": 195.2, "ωB97M-V in C-PCM": 183.7}, {"member": "1 further water molecule", "ωB97M-V": 166.2, "PBE0-D3(BJ)": 161.5, "r²SCAN-D4": 158.7, "LC-ωPBE-D3(BJ)": 178.0, "CCSD(T)": 181.6, "ωB97M-V in C-PCM": 167.6}, {"member": "2 further water molecules", "ωB97M-V": 163.8, "PBE0-D3(BJ)": 158.4, "r²SCAN-D4": 156.2, "LC-ωPBE-D3(BJ)": 176.6, "ωB97M-V in C-PCM": 168.6}, {"member": "3 further water molecules", "ωB97M-V": 159.4, "PBE0-D3(BJ)": 151.4, "r²SCAN-D4": 147.4, "LC-ωPBE-D3(BJ)": 170.8, "CCSD(T)": 174.9, "ωB97M-V in C-PCM": 165.3}, {"member": "4 further water molecules", "ωB97M-V": 157.3, "PBE0-D3(BJ)": 144.8, "r²SCAN-D4": 140.2, "LC-ωPBE-D3(BJ)": 163.7, "ωB97M-V in C-PCM": 162.9}, {"member": "6 further water molecules", "ωB97M-V": 151.5, "PBE0-D3(BJ)": 141.9, "r²SCAN-D4": 138.7, "LC-ωPBE-D3(BJ)": 160.8, "ωB97M-V in C-PCM": 157.2}], "agreement": {"margin": 4.0, "all methods": {"on_each_member's_sign": {"agree": 6, "disagree": 0}, "on_each_pair's_order": {"agree": 10, "disagree": 0, "too_close_to_tell": 5}}, "PBE0-D3(BJ) against ωB97M-V": {"on_each_member's_sign": {"agree": 6, "disagree": 0}, "on_each_pair's_order": {"agree": 12, "disagree": 0, "too_close_to_tell": 3}, "mean_difference": -7.3, "mean_absolute_difference_as_percent_of_the_mean_size": 4.5, "mean_absolute_difference_in_changes_between_members_as_percent_of_their_mean_size": 35.3}, "r²SCAN-D4 against ωB97M-V": {"on_each_member's_sign": {"agree": 6, "disagree": 0}, "on_each_pair's_order": {"agree": 12, "disagree": 0, "too_close_to_tell": 3}, "mean_difference": -10.6, "mean_absolute_difference_as_percent_of_the_mean_size": 6.5, "mean_absolute_difference_in_changes_between_members_as_percent_of_their_mean_size": 41.3}, "LC-ωPBE-D3(BJ) against ωB97M-V": {"on_each_member's_sign": {"agree": 6, "disagree": 0}, "on_each_pair's_order": {"agree": 12, "disagree": 0, "too_close_to_tell": 3}, "mean_difference": 11.1, "mean_absolute_difference_as_percent_of_the_mean_size": 6.8, "mean_absolute_difference_in_changes_between_members_as_percent_of_their_mean_size": 29.9}, "ωB97M-V in C-PCM against ωB97M-V": {"on_each_member's_sign": {"agree": 6, "disagree": 0}, "on_each_pair's_order": {"agree": 11, "disagree": 0, "too_close_to_tell": 4}, "mean_difference": 4.47, "mean_absolute_difference_as_percent_of_the_mean_size": 2.7, "mean_absolute_difference_in_changes_between_members_as_percent_of_their_mean_size": 17.2}, "CCSD(T) against ωB97M-V": {"on_each_member's_sign": {"agree": 3, "disagree": 0}, "on_each_pair's_order": {"agree": 3, "disagree": 0}, "mean_difference": 15.3, "mean_absolute_difference_as_percent_of_the_mean_size": 9.1, "mean_absolute_difference_in_changes_between_members_as_percent_of_their_mean_size": 2.9}}}]}